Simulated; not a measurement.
{"material": "Cmcm ScGe(010) on Fm-3m LaP(100)", "family": "metals on semiconductors and insulators", "design": {"substrate": "LaP", "film": "ScGe", "fit": 1}, "method": "One abrupt interface between two stoichiometric slabs in vacuum, at 0 K, with the film strained to the substrate. Indices are on the axes of each space group's standard setting. Each crystal was relaxed beforehand in r²SCAN+rVV10 in VASP. The learned potential PET-MAD ranked its faces and endings, and with D3 chose the arrangement, and but for magnetic metals and some other magnets set the film's thinning and inner displacements and each slab's far face, which DFT holds as they are. r²SCAN+rVV10 in our DFT code (PAW, 480 eV, dipole correction) relaxed up to 6 Å on each side of the interface, and the same atoms of each slab alone, for up to three pairs of endings. The values are those of the pair with the highest work of separation less the cost of its two cuts, which is the potential's less what the bare slabs gain in DFT. Band edges are those of the unstrained bulk crystals in HSE06, plus any spin–orbit shift from r²SCAN in VASP, lined up by the atoms' potentials in each slab's middle, and followed to the interface along any field there.", "check_against_measurements": {"summary": "The barriers were compared with published measurements on 249 pairs, whatever face was measured and with a pair's two barriers related by its measured gap, and were 0.45 eV off for electrons and 0.53 for holes (root mean square), with the largest misses on wide gaps. Their differences between two substrates under one metal beat predicting none, though for electrons only narrowly without the gaps of over 5 eV, but those between two metals on one substrate didn't: they were 0.44 eV off against 0.38, though 70% of those measured at 0.2 eV or more had the right sign. The works were compared with those of 62 pairs, mostly from liquid drops on ceramics or glass and then raised by 28% (the median by which the solid metals' calculated surface energies exceed their liquids' measured surface tensions), and were 0.76 J/m² too high on average, most of all on nitrides, SiC and diamond, and their differences were worse than predicting none (1.04 against 0.54 J/m²). The dipole is unchecked. Where two metals' barriers were calculated to differ by 0.65 eV or more, the measured difference was typically a third of that, so a ranking of metals is the calculation's, and may not hold in real contacts. The 25 electron barriers that were calculated at 0.6 eV or less, with 1.5 eV or more for holes, were 0.5 eV too low on average. About a fifth of the library was added after this comparison: most of its magnets, ordered alloys and semimetals, every crystal of over 24 atoms, and those with Pr, Nd or a noble gas. Eleven electron barriers with those metals, seven of them Cr's, were then 0.77 eV off, or 0.43 without Cr on BN, which was 2.2 eV too low. Three more were stopped unfinished.", "properties": {"electron barrier": {"bar": "missed, with an error in a change of substrate of 0.63 eV, against a bar of 0.40 and 1.31 for predicting no change", "least_change_taken_as_resolved": "0.65 eV"}, "hole barrier": {"bar": "missed, with an error in a change of substrate of 0.80 eV, against a bar of 0.40 and 1.71 for predicting no change", "least_change_taken_as_resolved": "0.8 eV"}}, "failed": {"a barrier's change between two metals on one substrate": "an error of 0.44 eV, against a bar of 0.40 and 0.38 for predicting no change", "work of separation": "an error in a change of 1.04 J/m², against a bar of 0.45 and 0.54 for predicting no change"}}, "known_limit": "Against measurements of liquid metals on crystals with a gap, this method's works of separation did worse than predicting no change. They are those of ideal, clean faces, and can be many times the measured ones, above all on diamond, SiC and nitrides. Our DFT code often warns that a k-mesh, which is shifted off Γ, lacks the crystal's symmetry. For 107 bulk crystals with that warning, the HSE06 gaps were within 0.1 eV of VASP's. Its effect on the slabs is untested.", "warnings": ["Nothing tests how far the two crystals would react in time, or whether this interface could be grown. Other faces, endings or oxygen contents can give very different values."], "caution": "Some of these results are doubtful; see the notes after them.", "substrate": {"formula": "LaP", "space_group": "Fm-3m", "lattice_lengths_A": [6.05, 6.05, 6.05], "face": "(100)", "cells_in_the_ending": 1, "outer_planes_before_relaxing": "LaP, LaP at 3.0 Å", "on_the_relaxed_bare_face": "each element's outermost atom lies at a depth of 0.0 Å for P and 0.0 Å for La", "hse06_gap_eV": 0.07, "r2scan_rvv10_gap_without_spin_orbit_coupling_eV": 0.05, "spin_orbit_coupling_included": true, "bare_ionisation_energy_eV": 3.97, "bare_electron_affinity_eV": 3.89}, "film": {"formula": "ScGe", "space_group": "Cmcm", "lattice_lengths_A": [4.009, 10.064, 3.758], "face": "(010)", "cells_in_the_ending": 1, "outer_planes_before_relaxing": "Sc, Ge at 0.5 Å, Ge at 2.3 Å, Sc at 2.7 Å", "on_the_relaxed_bare_face": "each element's outermost atom lies at a depth of 0.0 Å for Sc and 0.2 Å for Ge", "note": "The lattice lengths are the unstrained crystal's, and the bare levels the strained film's.", "bare_work_function_eV": 2.91}, "fit": "5 cells of ScGe(010) on 4 of LaP(100), with [201] along [011], in 73.2 Å² and 124 atoms; the film is strained by +1.8% and −4.5% in the plane and +1.0% along its normal", "values": {"electron_barrier_eV": -0.45, "hole_barrier_eV": 0.52, "work_of_separation_J_per_m2": 1.16, "shortest_distance_across_A": 2.69, "interface_dipole_eV": -0.53}, "standard_errors": {"electron_barrier_eV": 0.45, "hole_barrier_eV": 0.45, "interface_dipole_eV": 0.45}, "definitions": {"electron_barrier_eV": "The substrate's conduction edge less the Fermi level.", "hole_barrier_eV": "The Fermi level less the substrate's valence edge.", "work_of_separation_J_per_m2": "The energy to part the interface into two relaxed slabs, with the film still strained.", "shortest_distance_across_A": "The shortest distance between an atom of the substrate and one of the film.", "interface_dipole_eV": "How far joining raises the film's levels against the substrate's, from where a common vacuum level puts them.", "standard_errors": "Rough allowances for tied endings, a field in a slab, charge in r²SCAN's bands or a semimetal's gap on the k-mesh. They aren't statistical, and leave out the method's own error."}, "search": ["the learned potential PET-MAD, with D3's dispersion, relaxed 32 placings, and has a work of separation of 1.31 J/m² for this one", "LaP ends, before relaxing and in one cell of its face, in LaP, LaP at 3.0 Å", "ScGe ends, before relaxing and in one cell of its face, in Sc, Ge at 0.5 Å, Ge at 2.3 Å, Sc at 2.7 Å"], "other_endings": [], "bonding": "shortest distance across 2.69 Å (Sc–P, the film's atom first); contacts within 1.17 times their covalent radii and 0.7 Å of both atoms' shortest: Sc–P 8.2 per nm² at 2.69–3.17 Å, Sc–La 5.5 per nm² at 3.16–3.50 Å, Ge–La 5.5 per nm² at 3.35–3.69 Å", "structure": {"cell_A": [[8.556, 0.0, 0.0], [0.0, 8.556, 0.0], [0.0, 0.0, 50.4]], "symbols": "La P La P La P La P La P La P La P La P La P La P La P La P La P La P La P La P La P La P La P La P La P La P La P La P La P La P La P La P La P La P La P La P Sc Ge Ge Sc Sc Ge Ge Sc Sc Ge Ge Sc Sc Ge Ge Sc Sc Ge Ge Sc Sc Ge Ge Sc Sc Ge Ge Sc Sc Ge Ge Sc Sc Ge Ge Sc Sc Ge Ge Sc Sc Ge Ge Sc Sc Ge Ge Sc Sc Ge Ge Sc Sc Ge Ge Sc Sc Ge Ge Sc", "substrate_atoms": 64, "positions_from_the_learned_potential_A": [[2.14, 2.15, 7.04], [8.55, 0.01, 6.99], [0.0, 0.01, 9.98], [2.13, 2.14, 9.95], [2.14, 2.14, 12.96], [0.0, 0.0, 12.96], [0.0, 0.0, 15.99], [2.14, 2.14, 15.99], [2.14, 2.14, 19.01], [0.0, 0.0, 19.01], [0.0, 0.0, 22.04], [2.14, 2.14, 22.04], [2.13, 2.15, 25.0], [0.0, 0.0, 25.03], [8.48, 8.47, 27.92], [2.11, 2.31, 28.4], [2.14, 6.43, 7.04], [8.55, 4.29, 6.99], [0.0, 4.29, 9.98], [2.13, 6.42, 9.95], [2.14, 6.42, 12.96], [0.0, 4.28, 12.96], [0.0, 4.28, 15.99], [2.14, 6.42, 15.99], [2.14, 6.42, 19.01], [0.0, 4.28, 19.01], [0.0, 4.28, 22.04], [2.14, 6.42, 22.04], [2.14, 6.41, 24.98], [8.55, 4.26, 25.03], [0.08, 4.33, 27.92], [2.14, 6.43, 27.99], [6.42, 2.15, 7.04], [4.28, 0.01, 6.99], [4.28, 0.01, 9.98], [6.41, 2.14, 9.95], [6.42, 2.14, 12.96], [4.28, 0.0, 12.96], [4.28, 0.0, 15.99], [6.42, 2.14, 15.99], [6.42, 2.14, 19.01], [4.28, 0.0, 19.01], [4.28, 0.0, 22.04], [6.42, 2.14, 22.04], [6.43, 2.11, 25.01], [4.26, 0.01, 25.03], [4.17, 8.51, 27.87], [6.44, 1.93, 28.37], [6.42, 6.43, 7.04], [4.28, 4.29, 6.99], [4.28, 4.29, 9.98], [6.41, 6.42, 9.95], [6.42, 6.42, 12.96], [4.28, 4.28, 12.96], [4.28, 4.28, 15.99], [6.42, 6.42, 15.99], [6.42, 6.42, 19.01], [4.28, 4.28, 19.01], [4.28, 4.28, 22.04], [6.42, 6.42, 22.04], [6.43, 6.41, 24.98], [4.29, 4.25, 25.03], [4.39, 4.28, 27.87], [6.41, 6.37, 27.99], [5.98, 7.25, 43.41], [5.13, 4.69, 43.14], [4.27, 6.4, 41.23], [3.42, 3.83, 40.74], [4.27, 6.4, 38.49], [6.84, 5.54, 37.99], [2.56, 5.54, 36.17], [5.13, 4.69, 35.67], [5.99, 7.27, 33.43], [5.12, 4.69, 32.91], [4.27, 6.41, 31.18], [3.2, 3.73, 30.72], [2.56, 5.54, 43.41], [1.71, 2.98, 43.14], [0.85, 4.69, 41.23], [8.55, 2.12, 40.74], [0.85, 4.69, 38.49], [3.41, 3.83, 37.99], [7.69, 3.83, 36.17], [1.71, 2.98, 35.67], [2.55, 5.53, 33.43], [1.66, 2.98, 32.96], [0.71, 4.69, 31.16], [8.55, 2.13, 30.6], [7.7, 3.83, 43.41], [6.84, 1.27, 43.14], [5.98, 2.98, 41.23], [5.13, 0.41, 40.74], [5.98, 2.98, 38.49], [8.55, 2.12, 37.99], [4.27, 2.12, 36.17], [6.84, 1.26, 35.67], [7.65, 3.83, 33.4], [6.88, 1.27, 32.97], [5.89, 3.2, 30.87], [5.34, 0.53, 30.72], [4.27, 2.12, 43.41], [3.42, 8.11, 43.14], [2.56, 1.26, 41.23], [1.71, 7.25, 40.74], [2.56, 1.26, 38.49], [5.13, 0.41, 37.99], [0.85, 0.41, 36.17], [3.42, 8.11, 35.67], [4.27, 2.12, 33.35], [3.42, 8.12, 32.91], [2.65, 1.06, 30.84], [1.78, 7.06, 30.55], [0.85, 0.41, 43.41], [8.55, 6.4, 43.14], [7.69, 8.11, 41.23], [6.84, 5.54, 40.74], [7.69, 8.11, 38.49], [1.7, 7.25, 37.99], [5.98, 7.25, 36.17], [8.55, 6.4, 35.67], [0.9, 0.42, 33.4], [8.55, 6.41, 32.93], [7.83, 8.12, 31.15], [6.77, 5.74, 30.54]], "relaxed_positions_A": [[2.14, 2.15, 7.04], [8.55, 0.01, 6.99], [0.0, 0.01, 9.98], [2.13, 2.14, 9.95], [2.14, 2.14, 12.96], [0.0, 0.0, 12.96], [0.0, 0.0, 15.99], [2.14, 2.14, 15.99], [2.14, 2.14, 19.01], [0.0, 0.0, 19.01], [0.0, 0.0, 22.04], [2.14, 2.14, 22.04], [2.13, 2.15, 25.03], [0.0, 0.0, 25.05], [8.48, 8.5, 27.94], [2.11, 2.3, 28.31], [2.14, 6.43, 7.04], [8.55, 4.29, 6.99], [0.0, 4.29, 9.98], [2.13, 6.42, 9.95], [2.14, 6.42, 12.96], [0.0, 4.28, 12.96], [0.0, 4.28, 15.99], [2.14, 6.42, 15.99], [2.14, 6.42, 19.01], [0.0, 4.28, 19.01], [0.0, 4.28, 22.04], [2.14, 6.42, 22.04], [2.13, 6.41, 25.0], [8.55, 4.27, 25.05], [0.07, 4.33, 27.94], [2.13, 6.45, 28.07], [6.42, 2.15, 7.04], [4.28, 0.01, 6.99], [4.28, 0.01, 9.98], [6.41, 2.14, 9.95], [6.42, 2.14, 12.96], [4.28, 0.0, 12.96], [4.28, 0.0, 15.99], [6.42, 2.14, 15.99], [6.42, 2.14, 19.01], [4.28, 0.0, 19.01], [4.28, 0.0, 22.04], [6.42, 2.14, 22.04], [6.42, 2.13, 25.03], [4.26, 0.01, 25.07], [4.18, 8.54, 27.92], [6.44, 1.97, 28.31], [6.42, 6.43, 7.04], [4.28, 4.29, 6.99], [4.28, 4.29, 9.98], [6.41, 6.42, 9.95], [6.42, 6.42, 12.96], [4.28, 4.28, 12.96], [4.28, 4.28, 15.99], [6.42, 6.42, 15.99], [6.42, 6.42, 19.01], [4.28, 4.28, 19.01], [4.28, 4.28, 22.04], [6.42, 6.42, 22.04], [6.42, 6.42, 25.0], [4.29, 4.26, 25.07], [4.38, 4.29, 27.92], [6.42, 6.37, 28.07], [5.99, 7.27, 43.54], [5.13, 4.7, 43.26], [4.27, 6.41, 41.35], [3.42, 3.84, 40.87], [4.27, 6.41, 38.61], [6.84, 5.56, 38.11], [2.56, 5.56, 36.3], [5.13, 4.7, 35.79], [6.0, 7.29, 33.53], [5.12, 4.7, 33.04], [4.27, 6.41, 31.25], [3.22, 3.71, 30.81], [2.56, 5.56, 43.54], [1.71, 2.99, 43.26], [0.85, 4.7, 41.35], [8.55, 2.13, 40.87], [0.85, 4.7, 38.61], [3.42, 3.84, 38.11], [7.69, 3.85, 36.3], [1.71, 2.99, 35.79], [2.54, 5.53, 33.53], [1.66, 2.97, 33.06], [0.72, 4.68, 31.21], [8.55, 2.13, 30.67], [7.7, 3.85, 43.54], [6.84, 1.28, 43.26], [5.98, 2.99, 41.35], [5.13, 0.42, 40.87], [5.98, 2.99, 38.61], [8.55, 2.13, 38.11], [4.27, 2.13, 36.3], [6.84, 1.28, 35.79], [7.67, 3.86, 33.53], [6.88, 1.29, 33.06], [5.91, 3.18, 31.09], [5.33, 0.56, 30.81], [4.28, 2.13, 43.54], [3.42, 8.12, 43.26], [2.56, 1.28, 41.35], [1.71, 7.27, 40.87], [2.56, 1.28, 38.61], [5.13, 0.42, 38.11], [0.85, 0.42, 36.3], [3.42, 8.12, 35.79], [4.27, 2.13, 33.51], [3.43, 8.12, 33.03], [2.64, 1.09, 31.08], [1.78, 7.08, 30.65], [0.85, 0.42, 43.54], [8.55, 6.41, 43.26], [7.7, 8.12, 41.35], [6.84, 5.56, 40.87], [7.69, 8.12, 38.61], [1.7, 7.27, 38.11], [5.98, 7.27, 36.3], [8.55, 6.41, 35.79], [0.88, 0.41, 33.53], [8.55, 6.41, 33.03], [7.83, 8.15, 31.21], [6.77, 5.74, 30.66]], "largest_force_eV_per_A": 0.03}, "notes_on_the_results": {"warnings": ["r²SCAN all but closes LaP's gap, so its edges are less sure.", "The Fermi level has reached r²SCAN's own conduction band, whose carriers hold it back, so the barriers are less sure. The edges are read just behind the relaxed atoms.", "A negative barrier's size isn't reliable, since the edges were corrected after the charge had settled, and the k-mesh misses the band's extremum. It means that there is little or no barrier, and that the other is about the gap."]}, "run_times": ["structure search with the learned potential PET-MAD and D3 (124 atoms): 148 s on 16 vCPUs (AMD EPYC).", "r²SCAN+rVV10 potentials and edges of a bulk crystal in our DFT code (2 atoms): 5 s on 16 vCPUs (AMD EPYC).", "HSE06 band edges of a bulk crystal in our DFT code (2 atoms): 6 s on 16 vCPUs (AMD EPYC).", "r²SCAN+rVV10 relaxation of a slab in our DFT code, 3 runs (60 to 124 atoms): 46 to 238 s each on 16 vCPUs (AMD EPYC, Intel Xeon).", "r²SCAN+rVV10 single point of a slab in our DFT code, 3 runs (60 to 124 atoms): 45 to 845 s each on 16 vCPUs (AMD EPYC, Intel Xeon)."]}